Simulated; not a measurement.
{"formula": "Sr6SbP3", "space_group": "P2_1/m", "property": "Bader charges", "method": {"name": "r²SCAN+rVV10, with Bader's analysis of the density", "program": "our DFT code", "known_error": "In our tests on over 100 crystals, our DFT code's and VASP's mean charges of an element differed by 0.01 e in the median, and by about 0.3 e at most, in perchlorates, where our DFT code's match a calculation with all the electrons."}, "notes": ["A Bader charge is not an oxidation state: in a salt it's usually smaller, and in an alloy it also counts how the atoms share the space.", "Our own script averages the atoms' charges, and gives any maximum of the density on a bond between two like atoms of a non-metal or metalloid to those atoms.", "The values leave out spin–orbit coupling.", "The remaining notes are on the crystal's structure and ground state.", "Without spin–orbit coupling, a narrow gap in r²SCAN+rVV10 of a compound of Sb, Te, Hg or Tl can be too wide as well as too narrow."], "structure": {"cell": {"a": 12.219, "b": 4.603, "c": 12.625, "beta": 106.86}, "sites": [["Sr", "2e", 0.0344, 0.25, 0.399], ["Sr", "2e", 0.099, 0.25, 0.941], ["Sr", "2e", 0.3787, 0.25, 0.5472], ["Sr", "2e", 0.5776, 0.25, 0.9104], ["Sr", "2e", 0.7015, 0.25, 0.2364], ["Sr", "2e", 0.7786, 0.25, 0.7253], ["Sb", "2e", 0.4396, 0.25, 0.3001], ["P", "2e", 0.0498, 0.25, 0.1693], ["P", "2e", 0.335, 0.25, 0.9165], ["P", "2e", 0.817, 0.25, 0.4886]], "relaxed_in": "r²SCAN+rVV10", "starting_structure": "a guess, made by putting other elements into another crystal's structure, and relaxing or resizing it with learned potentials"}, "values": {"mean_charges_e": {"Sr": 1.39, "Sb": -2.06, "P": -2.1}, "mean_basin_volumes_Å3": {"Sr": 22.7, "Sb": 57.9, "P": 48.6}}, "ground_state": {"method": "r²SCAN+rVV10", "program": "our DFT code", "energy_above_hull_meV_per_atom": 2, "magnetic_order": "none"}, "run_times": {"this_property": ["Our DFT code, r²SCAN+rVV10 single point with Bader charges (20 atoms, 60 k-points): 19 s on 16 vCPUs (AMD EPYC)."]}}